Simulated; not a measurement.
{"formula": "SbS", "space_group": "P-3m1", "property": "lattice thermal conductivity", "of": {"temperature_K": 300}, "method": {"name": "harmonic phonons by finite displacements in r²SCAN+rVV10", "program": "Our DFT code for the forces and phonopy 4.13 for the interpolation, with our own scripts for the force constants and sums", "known_error": "In our tests of r²SCAN, 11 of 136 crystals with a measured structure had an imaginary mode, and in 7 crystals whose lowest mode was at 20i to 73i cm⁻¹, VASP's lay within 9 cm⁻¹ of it."}, "notes": ["The electrons are smeared by 0.15 eV, which weakens any anomaly that comes from the Fermi surface.", "In a metal an imaginary mode can depend on the functional: in our test on a compound without moments, one of about 70i cm⁻¹ in r²SCAN was a real 75 in PBEsol.", "The k-points can move a metal's low modes far: in our tests a denser mesh raised one by half in one metal, and made a large imaginary one real in another.", "The values leave out spin–orbit coupling."], "caution": "Some of these results are doubtful; see the notes after them.", "values": {"conductivity_W_per_m_K": null}, "structure": {"cell": {"a": 3.955, "c": 22.839}, "sites": [["Sb", "2c", 0, 0, 0.1216], ["Sb", "2d", "1/3", "2/3", 0.2769], ["Sb", "2d", "1/3", "2/3", 0.5365], ["S", "2c", 0, 0, 0.3389], ["S", "2d", "1/3", "2/3", 0.0609], ["S", "2d", "1/3", "2/3", 0.8001]], "relaxed_in": "r²SCAN+rVV10", "starting_structure": "a guess, made by putting other elements into another crystal's structure, and relaxing or resizing it with learned potentials"}, "ground_state": {"method": "r²SCAN+rVV10", "program": "our DFT code", "energy_above_hull_meV_per_atom": 79, "magnetic_order": "none"}, "notes_on_the_results": {"notes": ["No conductivity was calculated, since the Boltzmann equation needs every phonon to be real.", "The imaginary modes weren't calculated again with more k-points, although too few can make one where the bands are steep.", "There are imaginary modes at 2 of the 4 wavevectors that were calculated. The lowest calculated mode is 75i cm⁻¹ at M. It has 51% of its kinetic energy on S and 49% on Sb. S moves furthest. So the crystal, as calculated, would distort at 0 K, unless zero-point motion prevents it. Heat can make such a structure stable, which harmonic phonons can't show.", "The remaining notes are on the crystal's structure and ground state.", "The crystal's relaxation moved far from the starting structure.", "Another structure of this formula, one built by analogy with a form of AsS, in space group C2/c, made of separate Sb₄S₄ molecules, lies 52 meV per atom below the crystal.", "The ground state's bands, in r²SCAN+rVV10, touch or overlap only slightly, and that functional can close a real gap."]}, "run_times": {"this_property": ["Our DFT code, r²SCAN+rVV10 single point, 43 runs: from 8 s (12 atoms, 288 k-points) to 78 s (24 atoms, 144 k-points) on 16 vCPUs (AMD EPYC), summing to 38 min.", "phonopy, phonon spectrum and thermal properties from given force constants (12 atoms): 2 s on 4 vCPUs (AMD EPYC).", "phonopy, phonon density of states from given force constants (12 atoms): 2 s on 4 vCPUs (AMD EPYC).", "Together these used 10 vCPU-hours."]}}